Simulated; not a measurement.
{"series": "Pairs of Cl on a site of C with a defect on a site of C in 4H-SiC, at the charge +1", "what_changes": "the partner", "about": "These values are gathered from the members' own records, and the series may have further members that aren't given here. A pair of members is compared in the methods that have both. The methods disagree on it if two put it in opposite orders, each by more than any stated margin, and it's otherwise too close to tell if one is within that margin. Signs are counted likewise. A percentage is null where the mean size is within the margin. Agreement between methods doesn't show that they're right.", "quantities": [{"quantity": "the relaxation volume with the Fermi level tied to the conduction band's edge, in Å³", "methods_and_checks": ["Plane-wave PAW DFT, from supercells' stresses, with each method on its own lattice. Against measurements, and as a share of their mean size, HSE06 missed the volumes of 12 dopants in Si, Ge, GaAs and diamond by 20% on average, the pressure shifts of 16 levels in Si, Ge, GaAs and InP by 19%, and the traceless dipoles of 6 defects in Si and diamond by 26%, with every clear sign right. Most of those levels' shifts are largely the band's own. No other host was checked, and so no oxide or nitride."], "members": [{"member": "B on a site of C", "HSE06": 16.2, "DD-r²SCAN": 16.3, "r²SCAN": 16.5}, {"member": "N on a site of C", "HSE06": 12.7, "DD-r²SCAN": 12.9, "r²SCAN": 13.0}, {"member": "P on a site of C", "note": "In the search this pair lay above its separated parts at every Fermi level, so it isn't bound, and would last only while they can't move.", "HSE06": 25.3, "DD-r²SCAN": 25.5, "r²SCAN": 25.8}], "agreement": {"margin": 0.7, "all methods": {"on_each_member's_sign": {"agree": 3, "disagree": 0}, "on_each_pair's_order": {"agree": 3, "disagree": 0}}, "DD-r²SCAN against HSE06": {"on_each_member's_sign": {"agree": 3, "disagree": 0}, "on_each_pair's_order": {"agree": 3, "disagree": 0}, "mean_difference": 0.167, "mean_absolute_difference_as_percent_of_the_mean_size": 0.9, "mean_absolute_difference_in_changes_between_members_as_percent_of_their_mean_size": 0.8}, "r²SCAN against HSE06": {"on_each_member's_sign": {"agree": 3, "disagree": 0}, "on_each_pair's_order": {"agree": 3, "disagree": 0}, "mean_difference": 0.367, "mean_absolute_difference_as_percent_of_the_mean_size": 2.0, "mean_absolute_difference_in_changes_between_members_as_percent_of_their_mean_size": 1.6}}}]}